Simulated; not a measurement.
{"material": "Pm-3m NbIr₃(110) on P6₃/mmc InSe(0001)", "family": "metals on semiconductors and insulators", "design": {"substrate": "InSe", "film": "NbIr3", "fit": 1}, "method": "One abrupt interface between two stoichiometric slabs in vacuum, at 0 K, with the film strained to the substrate. Indices are on the axes of each space group's standard setting. Each crystal was relaxed beforehand in r²SCAN+rVV10 in VASP. The learned potential PET-MAD ranked its faces and endings, and with D3 chose the arrangement, and but for magnetic metals and some other magnets set the film's thinning and inner displacements and each slab's far face, which DFT holds as they are. r²SCAN+rVV10 in our DFT code (PAW, 480 eV, dipole correction) relaxed up to 6 Å on each side of the interface, and the same atoms of each slab alone, for up to three pairs of endings. The values are those of the pair with the highest work of separation less the cost of its two cuts, which is the potential's less what the bare slabs gain in DFT. Band edges are those of the unstrained bulk crystals in HSE06, plus any spin–orbit shift from r²SCAN in VASP, lined up by the atoms' potentials in each slab's middle, and followed to the interface along any field there.", "check_against_measurements": {"summary": "The barriers were compared with published measurements on 249 pairs, whatever face was measured and with a pair's two barriers related by its measured gap, and were 0.45 eV off for electrons and 0.53 for holes (root mean square), with the largest misses on wide gaps. Their differences between two substrates under one metal beat predicting none, though for electrons only narrowly without the gaps of over 5 eV, but those between two metals on one substrate didn't: they were 0.44 eV off against 0.38, though 70% of those measured at 0.2 eV or more had the right sign. The works were compared with those of 62 pairs, mostly from liquid drops on ceramics or glass and then raised by 28% (the median by which the solid metals' calculated surface energies exceed their liquids' measured surface tensions), and were 0.76 J/m² too high on average, most of all on nitrides, SiC and diamond, and their differences were worse than predicting none (1.04 against 0.54 J/m²). The dipole is unchecked. Where two metals' barriers were calculated to differ by 0.65 eV or more, the measured difference was typically a third of that, so a ranking of metals is the calculation's, and may not hold in real contacts. The 25 electron barriers that were calculated at 0.6 eV or less, with 1.5 eV or more for holes, were 0.5 eV too low on average. About a fifth of the library was added after this comparison: most of its magnets, ordered alloys and semimetals, every crystal of over 24 atoms, and those with Pr, Nd or a noble gas. Eleven electron barriers with those metals, seven of them Cr's, were then 0.77 eV off, or 0.43 without Cr on BN, which was 2.2 eV too low. Three more were stopped unfinished.", "properties": {"electron barrier": {"bar": "missed, with an error in a change of substrate of 0.63 eV, against a bar of 0.40 and 1.31 for predicting no change", "least_change_taken_as_resolved": "0.65 eV"}, "hole barrier": {"bar": "missed, with an error in a change of substrate of 0.80 eV, against a bar of 0.40 and 1.71 for predicting no change", "least_change_taken_as_resolved": "0.8 eV"}}, "failed": {"a barrier's change between two metals on one substrate": "an error of 0.44 eV, against a bar of 0.40 and 0.38 for predicting no change", "work of separation": "an error in a change of 1.04 J/m², against a bar of 0.45 and 0.54 for predicting no change"}}, "known_limit": "Against measurements of liquid metals on crystals with a gap, this method's works of separation did worse than predicting no change. They are those of ideal, clean faces, and can be many times the measured ones, above all on diamond, SiC and nitrides.", "warnings": ["Nothing tests how far the two crystals would react in time, or whether this interface could be grown. Other faces, endings or oxygen contents can give very different values."], "caution": "Some of these results are doubtful; see the notes after them.", "substrate": {"formula": "InSe", "space_group": "P6_3/mmc", "lattice_lengths_A": [4.026, 4.026, 16.911], "face": "(0001)", "cells_in_the_ending": 1, "outer_planes_before_relaxing": "Se, In at 1.3 Å", "on_the_relaxed_bare_face": "each element's outermost atom lies at a depth of 0.0 Å for Se and 1.3 Å for In", "hse06_gap_eV": 1.12, "r2scan_rvv10_gap_without_spin_orbit_coupling_eV": 0.81, "spin_orbit_coupling_included": true, "bare_ionisation_energy_eV": 5.69, "bare_electron_affinity_eV": 4.57}, "film": {"formula": "NbIr3", "space_group": "Pm-3m", "lattice_lengths_A": [3.888, 3.888, 3.888], "face": "(110)", "cells_in_the_ending": 1, "outer_planes_before_relaxing": "Ir₂, NbIr at 1.4 Å, Ir₂ at 2.7 Å", "on_the_relaxed_bare_face": "each element's outermost atom lies at a depth of 0.0 Å for Ir and 1.2 Å for Nb", "note": "The lattice lengths are the unstrained crystal's, and the bare levels the strained film's.", "bare_work_function_eV": 4.82}, "fit": "4 cells of NbIr₃(110) on 6 of InSe(0001), with [001] along [11-20], in 84.2 Å² and 152 atoms; the film is strained by +3.5% and −4.9% in the plane and −0.2% along its normal", "values": {"electron_barrier_eV": 0.12, "hole_barrier_eV": 1.0, "work_of_separation_J_per_m2": 1.26, "shortest_distance_across_A": 2.46, "interface_dipole_eV": 0.14}, "standard_errors": {"electron_barrier_eV": 0.2, "hole_barrier_eV": 0.2, "interface_dipole_eV": 0.2}, "definitions": {"electron_barrier_eV": "The substrate's conduction edge less the Fermi level.", "hole_barrier_eV": "The Fermi level less the substrate's valence edge.", "work_of_separation_J_per_m2": "The energy to part the interface into two relaxed slabs, with the film still strained.", "shortest_distance_across_A": "The shortest distance between an atom of the substrate and one of the film.", "interface_dipole_eV": "How far joining raises the film's levels against the substrate's, from where a common vacuum level puts them.", "standard_errors": "Rough allowances for tied endings, a field in a slab, charge in r²SCAN's bands or a semimetal's gap on the k-mesh. They aren't statistical, and leave out the method's own error."}, "search": ["the learned potential PET-MAD, with D3's dispersion, relaxed 32 placings of 2 pairs of endings, and has a work of separation of 1.51 J/m² for this one", "InSe ends, before relaxing and in one cell of its face, in Se, In at 1.3 Å", "NbIr₃ ends, before relaxing and in one cell of its face, in Ir₂, NbIr at 1.4 Å, Ir₂ at 2.7 Å"], "other_endings": ["in the same DFT with NbIr₃ ending in NbIr, Ir₂ at 1.4 Å, NbIr at 2.7 Å, which ranks 0.28 J/m² behind: electron barrier −0.01 eV, hole barrier 1.13 eV, dipole −0.58 eV and work of separation 0.97 J/m², with a bare work function of 3.98 eV for NbIr₃ and Ir–Se nearest across (its joined cell's furthest atom, of Se, moved 0.36 Å; less sure, for charge in r²SCAN's own bands and a negative barrier)"], "bonding": "shortest distance across 2.46 Å (Ir–Se, the film's atom first); contacts within 1.17 times their covalent radii and 0.7 Å of both atoms' shortest: Ir–Se 9.5 per nm² at 2.46–2.52 Å", "structure": {"cell_A": [[4.026, 0.0, 0.0], [0.0, 20.918, 0.0], [0.0, 0.0, 50.4]], "symbols": "Se In In Se Se In In Se Se In In Se Se In In Se Se In In Se Se In In Se Se In In Se Se In In Se Se In In Se Se In In Se Se In In Se Se In In Se Se In In Se Se In In Se Se In In Se Se In In Se Se In In Se Se In In Se Nb Ir Ir Ir Nb Ir Ir Ir Nb Ir Ir Ir Nb Ir Ir Ir Nb Ir Ir Ir Nb Ir Ir Ir Nb Ir Ir Ir Nb Ir Ir Ir Nb Ir Ir Ir Nb Ir Ir Ir Nb Ir Ir Ir Nb Ir Ir Ir Nb Ir Ir Ir Nb Ir Ir Ir Nb Ir Ir Ir Nb Ir Ir Ir Nb Ir Ir Ir Nb Ir Ir Ir Nb Ir Ir Ir Nb Ir Ir Ir", "substrate_atoms": 72, "positions_from_the_learned_potential_A": [[0.01, 2.33, 6.87], [2.02, 1.17, 8.14], [2.01, 1.16, 10.94], [0.0, 2.32, 12.21], [2.01, 1.16, 15.33], [0.0, 2.32, 16.6], [0.0, 2.32, 19.39], [2.01, 1.16, 20.66], [0.0, 2.32, 23.79], [2.0, 1.17, 25.0], [2.07, 1.13, 27.77], [0.03, 2.22, 29.13], [2.02, 5.82, 6.87], [0.01, 4.66, 8.14], [0.0, 4.65, 10.94], [2.01, 5.81, 12.21], [0.0, 4.65, 15.33], [2.01, 5.81, 16.6], [2.01, 5.81, 19.39], [0.0, 4.65, 20.66], [2.01, 5.81, 23.79], [0.0, 4.65, 25.06], [0.25, 4.62, 27.9], [2.32, 5.72, 29.37], [0.01, 9.3, 6.87], [2.02, 8.14, 8.14], [2.01, 8.13, 10.94], [0.0, 9.3, 12.21], [2.01, 8.13, 15.33], [0.0, 9.3, 16.6], [0.0, 9.3, 19.39], [2.01, 8.13, 20.66], [0.0, 9.3, 23.79], [2.0, 8.13, 25.05], [1.99, 8.02, 27.9], [3.96, 9.31, 29.12], [2.02, 12.79, 6.87], [0.01, 11.63, 8.14], [0.0, 11.62, 10.94], [2.01, 12.78, 12.21], [0.0, 11.62, 15.33], [2.01, 12.78, 16.6], [2.01, 12.78, 19.39], [0.0, 11.62, 20.66], [2.01, 12.78, 23.79], [0.0, 11.62, 25.0], [0.02, 11.59, 27.77], [2.05, 12.68, 29.13], [0.01, 16.28, 6.87], [2.02, 15.11, 8.14], [2.01, 15.11, 10.94], [0.0, 16.27, 12.21], [2.01, 15.11, 15.33], [0.0, 16.27, 16.6], [0.0, 16.27, 19.39], [2.01, 15.11, 20.66], [0.0, 16.27, 23.79], [2.01, 15.11, 25.06], [1.81, 15.08, 27.9], [3.77, 16.18, 29.37], [2.02, 19.76, 6.87], [0.01, 18.6, 8.14], [0.0, 18.59, 10.94], [2.01, 19.76, 12.21], [0.0, 18.59, 15.33], [2.01, 19.76, 16.6], [2.01, 19.76, 19.39], [0.0, 18.59, 20.66], [2.01, 19.76, 23.79], [0.01, 18.59, 25.06], [0.1, 18.48, 27.9], [2.15, 19.77, 29.11], [1.03, 0.5, 43.53], [1.03, 3.11, 43.48], [3.04, 20.1, 42.36], [3.04, 1.8, 42.36], [1.03, 3.11, 40.89], [1.03, 0.49, 40.93], [3.04, 1.8, 39.53], [3.04, 20.11, 39.53], [1.03, 0.49, 38.16], [1.03, 3.11, 38.16], [3.04, 20.11, 36.79], [3.04, 1.8, 36.79], [1.03, 3.11, 35.39], [1.03, 0.5, 35.42], [3.04, 1.8, 34.06], [3.05, 20.11, 34.06], [1.03, 0.49, 32.61], [1.04, 3.11, 32.7], [3.0, 20.1, 31.41], [3.1, 1.81, 31.4], [1.03, 16.19, 43.53], [1.03, 18.79, 43.48], [3.04, 14.87, 42.36], [3.04, 17.49, 42.36], [1.03, 18.8, 40.89], [1.03, 16.18, 40.93], [3.04, 17.49, 39.53], [3.04, 14.88, 39.53], [1.03, 16.18, 38.16], [1.03, 18.8, 38.16], [3.04, 14.88, 36.79], [3.04, 17.49, 36.79], [1.03, 18.8, 35.39], [1.03, 16.19, 35.42], [3.05, 17.5, 34.07], [3.04, 14.87, 34.08], [1.04, 16.18, 32.64], [1.03, 18.8, 32.7], [3.07, 14.88, 31.42], [3.06, 17.49, 31.41], [1.03, 10.96, 43.53], [1.03, 13.57, 43.48], [3.04, 9.65, 42.36], [3.04, 12.26, 42.36], [1.03, 13.57, 40.89], [1.03, 10.95, 40.93], [3.04, 12.26, 39.53], [3.04, 9.65, 39.53], [1.03, 10.95, 38.16], [1.03, 13.57, 38.16], [3.04, 9.65, 36.79], [3.04, 12.26, 36.79], [1.03, 13.56, 35.39], [1.03, 10.96, 35.42], [3.05, 12.26, 34.06], [3.04, 9.65, 34.06], [1.03, 10.95, 32.61], [1.02, 13.57, 32.7], [3.1, 9.64, 31.41], [2.98, 12.27, 31.4], [1.03, 5.73, 43.53], [1.03, 8.34, 43.48], [3.04, 4.42, 42.36], [3.04, 7.03, 42.36], [1.03, 8.34, 40.89], [1.03, 5.72, 40.93], [3.04, 7.03, 39.53], [3.04, 4.42, 39.53], [1.03, 5.72, 38.16], [1.03, 8.34, 38.16], [3.04, 4.42, 36.79], [3.04, 7.03, 36.79], [1.03, 8.35, 35.39], [1.03, 5.73, 35.42], [3.04, 7.04, 34.07], [3.04, 4.41, 34.08], [1.02, 5.72, 32.64], [1.03, 8.34, 32.7], [3.03, 4.42, 31.42], [3.02, 7.03, 31.42]], "relaxed_positions_A": [[0.01, 2.33, 6.87], [2.02, 1.17, 8.14], [2.01, 1.16, 10.94], [0.0, 2.32, 12.21], [2.01, 1.16, 15.33], [0.0, 2.32, 16.6], [0.0, 2.32, 19.39], [2.01, 1.16, 20.66], [0.0, 2.32, 23.79], [2.01, 1.15, 25.04], [1.98, 1.14, 27.82], [-0.05, 2.33, 29.13], [2.02, 5.82, 6.87], [0.01, 4.66, 8.14], [0.0, 4.65, 10.94], [2.01, 5.81, 12.21], [0.0, 4.65, 15.33], [2.01, 5.81, 16.6], [2.01, 5.81, 19.39], [0.0, 4.65, 20.66], [2.01, 5.81, 23.79], [0.01, 4.65, 25.06], [0.2, 4.76, 27.88], [2.27, 5.7, 29.47], [0.01, 9.3, 6.87], [2.02, 8.14, 8.14], [2.01, 8.13, 10.94], [0.0, 9.3, 12.21], [2.01, 8.13, 15.33], [0.0, 9.3, 16.6], [0.0, 9.3, 19.39], [2.01, 8.13, 20.66], [0.0, 9.3, 23.79], [2.01, 8.14, 25.06], [1.83, 7.96, 27.88], [3.82, 9.3, 29.12], [2.02, 12.79, 6.87], [0.01, 11.63, 8.14], [0.0, 11.62, 10.94], [2.01, 12.78, 12.21], [0.0, 11.62, 15.33], [2.01, 12.78, 16.6], [2.01, 12.78, 19.39], [0.0, 11.62, 20.66], [2.01, 12.78, 23.79], [0.0, 11.62, 25.04], [0.08, 11.61, 27.82], [2.11, 12.79, 29.13], [0.01, 16.28, 6.87], [2.02, 15.11, 8.14], [2.01, 15.11, 10.94], [0.0, 16.27, 12.21], [2.01, 15.11, 15.33], [0.0, 16.27, 16.6], [0.0, 16.27, 19.39], [2.01, 15.11, 20.66], [0.0, 16.27, 23.79], [2.0, 15.11, 25.06], [1.86, 15.23, 27.88], [3.81, 16.15, 29.47], [2.02, 19.76, 6.87], [0.01, 18.6, 8.14], [0.0, 18.59, 10.94], [2.01, 19.76, 12.21], [0.0, 18.59, 15.33], [2.01, 19.76, 16.6], [2.01, 19.76, 19.39], [0.0, 18.59, 20.66], [2.01, 19.76, 23.79], [-0.0, 18.6, 25.06], [0.26, 18.41, 27.87], [2.29, 19.75, 29.11], [1.03, 0.48, 43.6], [1.03, 3.09, 43.55], [3.04, 20.09, 42.43], [3.04, 1.79, 42.43], [1.03, 3.1, 40.95], [1.03, 0.48, 41.0], [3.04, 1.78, 39.6], [3.04, 20.09, 39.6], [1.03, 0.48, 38.23], [1.03, 3.1, 38.23], [3.04, 20.09, 36.86], [3.04, 1.79, 36.86], [1.03, 3.1, 35.45], [1.03, 0.48, 35.49], [3.03, 1.78, 34.13], [3.06, 20.1, 34.14], [1.03, 0.48, 32.65], [1.03, 3.1, 32.8], [2.96, 20.09, 31.46], [3.14, 1.8, 31.44], [1.03, 16.17, 43.6], [1.03, 18.78, 43.55], [3.04, 14.86, 42.43], [3.04, 17.48, 42.43], [1.03, 18.78, 40.95], [1.03, 16.17, 41.0], [3.04, 17.47, 39.6], [3.04, 14.87, 39.6], [1.03, 16.17, 38.23], [1.03, 18.78, 38.23], [3.04, 14.86, 36.86], [3.04, 17.48, 36.86], [1.03, 18.79, 35.45], [1.03, 16.17, 35.5], [3.05, 17.48, 34.15], [3.04, 14.86, 34.16], [1.03, 16.17, 32.67], [1.03, 18.78, 32.8], [3.04, 14.85, 31.48], [3.02, 17.48, 31.46], [1.03, 10.94, 43.6], [1.03, 13.55, 43.55], [3.04, 9.63, 42.43], [3.04, 12.25, 42.43], [1.03, 13.55, 40.95], [1.03, 10.94, 41.0], [3.04, 12.24, 39.6], [3.04, 9.64, 39.6], [1.03, 10.94, 38.23], [1.03, 13.56, 38.23], [3.04, 9.63, 36.86], [3.04, 12.25, 36.86], [1.03, 13.55, 35.45], [1.03, 10.94, 35.49], [3.05, 12.24, 34.13], [3.03, 9.64, 34.14], [1.02, 10.94, 32.65], [1.02, 13.56, 32.8], [3.13, 9.63, 31.46], [2.94, 12.25, 31.44], [1.03, 5.71, 43.6], [1.03, 8.32, 43.55], [3.04, 4.4, 42.43], [3.04, 7.02, 42.43], [1.03, 8.32, 40.95], [1.03, 5.71, 41.0], [3.04, 7.01, 39.6], [3.04, 4.41, 39.6], [1.03, 5.71, 38.23], [1.03, 8.33, 38.23], [3.04, 4.4, 36.86], [3.04, 7.02, 36.86], [1.03, 8.33, 35.45], [1.03, 5.71, 35.5], [3.04, 7.02, 34.15], [3.04, 4.4, 34.16], [1.03, 5.71, 32.66], [1.03, 8.32, 32.8], [3.04, 4.39, 31.48], [3.06, 7.03, 31.46]], "largest_force_eV_per_A": 0.064}, "notes_on_the_results": {"warnings": ["The Fermi level has reached r²SCAN's own conduction band, whose carriers hold it back, so the barriers are less sure. The edges are read just behind the relaxed atoms."]}, "run_times": ["structure search with the learned potential PET-MAD and D3 (152 atoms): 277 s on 16 vCPUs (AMD EPYC).", "r²SCAN+rVV10 potentials and edges of a bulk crystal in our DFT code (8 atoms): 8 s on 16 vCPUs (Intel Xeon).", "HSE06 band edges of a bulk crystal in our DFT code (8 atoms): 14 s on 16 vCPUs (Intel Xeon).", "r²SCAN+rVV10 relaxation of a slab in our DFT code, 5 runs (72 to 152 atoms): 38 to 1,502 s each on 16 vCPUs (AMD EPYC, Intel Xeon).", "r²SCAN+rVV10 single point of a slab in our DFT code, 2 runs (152 atoms): 296 to 346 s each on 60 vCPUs (Intel Xeon).", "r²SCAN+rVV10 single point of a slab in our DFT code, 3 runs (72 to 80 atoms): 62 to 257 s each on 16 vCPUs (AMD EPYC, Intel Xeon)."]}